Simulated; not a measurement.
{"material": "Fddd TiSi₂(010) on P6₃/mmc GaSe(0001)", "family": "metals on semiconductors and insulators", "design": {"substrate": "GaSe P6_3/mmc", "film": "TiSi2", "fit": 1}, "method": "One abrupt interface between two stoichiometric slabs in vacuum, at 0 K, with the film strained to the substrate. Each crystal was relaxed beforehand in r²SCAN+rVV10 in VASP. The learned potential PET-MAD ranked its faces and endings, and with D3 chose the arrangement, and but for a ferromagnet set the film's thinning and inner displacements and each slab's far face, which DFT holds as they are. r²SCAN+rVV10 in our DFT code (PAW, 480 eV, dipole correction) relaxed up to 6 Å on each side of the interface, and the same atoms of each slab alone, for up to three pairs of endings. The values are those of the pair with the highest work of separation less what its two cuts cost in the potential. Band edges are those of the unstrained bulk crystals in HSE06, plus any spin–orbit shift from r²SCAN in VASP, lined up by the atoms' potentials in each slab's middle, and followed to the interface along any field there.", "check_against_measurements": {"summary": "The barriers were compared with published measurements on 249 pairs, whatever face was measured and with a pair's two barriers related by its measured gap, and were 0.45 eV off for electrons and 0.53 for holes (root mean square), with the largest misses on wide gaps. Their differences between two substrates under one metal beat predicting none, though for electrons only narrowly without the gaps of over 5 eV, but those between two metals on one substrate didn't: they were 0.44 eV off against 0.38, though 70% of those measured at 0.2 eV or more had the right sign. The works were compared with those of 62 pairs, mostly from liquid drops on ceramics or glass and then raised by 28% (the median by which the solid metals' calculated surface energies exceed their liquids' measured surface tensions), and were 0.76 J/m² too high on average, most of all on nitrides, SiC and diamond, and their differences were worse than predicting none (1.04 against 0.54 J/m²). The dipole is unchecked. Where two metals' barriers were calculated to differ by 0.65 eV or more, the measured difference was typically a third of that, so a ranking of metals is the calculation's, and may not hold in real contacts. The 25 electron barriers that were calculated at 0.6 eV or less, with 1.5 eV or more for holes, were 0.5 eV too low on average. About a fifth of the library was added after this comparison: most of its magnets, ordered alloys and semimetals, every crystal of over 24 atoms, and those with Pr, Nd or a noble gas. Eleven electron barriers with those metals, seven of them Cr's, were then 0.77 eV off, or 0.43 without Cr on BN, which was 2.2 eV too low. Three more were stopped unfinished.", "properties": {"electron barrier": {"bar": "missed, with an error in a change of substrate of 0.63 eV, against a bar of 0.40 and 1.31 for predicting no change", "least_change_taken_as_resolved": "0.65 eV"}, "hole barrier": {"bar": "missed, with an error in a change of substrate of 0.80 eV, against a bar of 0.40 and 1.71 for predicting no change", "least_change_taken_as_resolved": "0.8 eV"}}, "failed": {"a barrier's change between two metals on one substrate": "an error of 0.44 eV, against a bar of 0.40 and 0.38 for predicting no change", "work of separation": "an error in a change of 1.04 J/m², against a bar of 0.45 and 0.54 for predicting no change"}}, "known_limit": "Against measurements of liquid metals on crystals with a gap, this method's works of separation did worse than predicting no change. They are those of ideal, clean faces, and can be many times the measured ones, above all on diamond, SiC and nitrides.", "warnings": ["Nothing tests whether the two crystals would react, or whether this interface could be grown. Other faces, endings or oxygen contents can give very different values."], "caution": "Some of these results are doubtful; see the notes after them.", "substrate": {"formula": "GaSe", "space_group": "P6_3/mmc", "lattice_lengths_A": [3.757, 3.757, 16.024], "face": "(0001)", "cells_in_the_ending": 1, "outer_planes_before_relaxing": "Se, Ga at 1.2 Å", "hse06_gap_eV": 1.79, "spin_orbit_coupling_included": true, "bare_ionisation_energy_eV": 5.44, "bare_electron_affinity_eV": 3.64}, "film": {"formula": "TiSi2", "space_group": "Fddd", "lattice_lengths_A": [4.777, 8.226, 8.508], "face": "(010)", "cells_in_the_ending": 1, "outer_planes_before_relaxing": "Si, Ti at 0.7 Å, Si at 1.4 Å, Si at 2.1 Å", "bare_work_function_eV": 4.62}, "fit": "4 cells of TiSi₂(010) on 7 of GaSe(0001), with [10-1] along [5-4-10], in 85.6 Å² and 156 atoms; the film is strained by +4.0% and +1.2% in the plane and −0.3% along its normal", "values": {"electron_barrier_eV": 0.45, "hole_barrier_eV": 1.35, "work_of_separation_J_per_m2": 0.32, "shortest_distance_across_A": 3.16, "interface_dipole_eV": 0.53}, "standard_errors": {}, "definitions": {"electron_barrier_eV": "The substrate's conduction edge less the Fermi level.", "hole_barrier_eV": "The Fermi level less the substrate's valence edge.", "work_of_separation_J_per_m2": "The energy to part the interface into two relaxed slabs, with the film still strained.", "shortest_distance_across_A": "The shortest distance between an atom of the substrate and one of the film.", "interface_dipole_eV": "How far joining raises the film's levels against the substrate's, from where a common vacuum level puts them."}, "search": ["the learned potential PET-MAD, with D3's dispersion, relaxed 32 placings, and has a work of separation of 0.45 J/m² for this one", "GaSe ends, before relaxing and in one cell of its face, in Se, Ga at 1.2 Å", "TiSi₂ ends, before relaxing and in one cell of its face, in Si, Ti at 0.7 Å, Si at 1.4 Å, Si at 2.1 Å"], "other_endings": [], "bonding": "shortest distance across 3.16 Å (Si–Se, the film's atom first); contacts within 1.17 times their covalent radii and 0.7 Å of both atoms' shortest: Ti–Se 2.3 per nm² at 3.23–3.24 Å", "structure": {"cell_A": [[-1.879, 9.762, 0.0], [-7.515, -6.508, 0.0], [0.0, 0.0, 48.0]], "symbols": "Se Ga Ga Se Se Ga Ga Se Se Ga Ga Se Se Ga Ga Se Se Ga Ga Se Se Ga Ga Se Se Ga Ga Se Se Ga Ga Se Se Ga Ga Se Se Ga Ga Se Se Ga Ga Se Se Ga Ga Se Se Ga Ga Se Se Ga Ga Se Se Ga Ga Se Se Ga Ga Se Se Ga Ga Se Se Ga Ga Se Se Ga Ga Se Se Ga Ga Se Se Ga Ga Se Si Ti Si Si Ti Si Si Ti Si Si Ti Si Si Ti Si Si Ti Si Si Ti Si Si Ti Si Si Ti Si Si Ti Si Si Ti Si Si Ti Si Si Ti Si Si Ti Si Si Ti Si Si Ti Si Si Ti Si Si Ti Si Si Ti Si Si Ti Si Si Ti Si Si Ti Si Si Ti Si Si Ti Si", "substrate_atoms": 84, "positions_from_the_learned_potential_A": [[-5.64, -1.08, 6.75], [-3.76, -2.17, 7.91], [-3.76, -2.17, 10.36], [-5.64, -1.08, 11.52], [-3.76, -2.17, 14.78], [-5.64, -1.08, 15.94], [-5.64, -1.08, 18.37], [-3.76, -2.17, 19.53], [-5.64, -1.08, 22.79], [-3.75, -2.19, 23.95], [-3.71, -2.2, 26.41], [-5.53, -1.08, 27.61], [-7.52, 2.17, 6.75], [-5.64, 1.09, 7.91], [-5.64, 1.08, 10.36], [-7.52, 2.17, 11.52], [-5.64, 1.08, 14.78], [-7.52, 2.17, 15.94], [-7.52, 2.17, 18.37], [-5.64, 1.08, 19.53], [-7.52, 2.17, 22.79], [-5.65, 1.07, 23.92], [-5.66, 1.07, 26.36], [-7.53, 2.13, 27.57], [-3.76, 2.17, 6.75], [-1.88, 1.09, 7.91], [-1.88, 1.08, 10.36], [-3.76, 2.17, 11.52], [-1.88, 1.08, 14.78], [-3.76, 2.17, 15.94], [-3.76, 2.17, 18.37], [-1.88, 1.08, 19.53], [-3.76, 2.17, 22.79], [-1.87, 1.09, 23.91], [-1.89, 1.13, 26.32], [-3.78, 2.12, 27.48], [-5.64, 5.43, 6.75], [-3.76, 4.34, 7.91], [-3.76, 4.34, 10.36], [-5.64, 5.42, 11.52], [-3.76, 4.34, 14.78], [-5.64, 5.42, 15.94], [-5.64, 5.42, 18.37], [-3.76, 4.34, 19.53], [-5.64, 5.42, 22.79], [-3.77, 4.34, 23.94], [-3.77, 4.32, 26.38], [-5.63, 5.35, 27.67], [-7.52, -4.34, 6.75], [-7.52, 4.34, 7.91], [-7.51, 4.34, 10.36], [-7.52, -4.34, 11.52], [-7.52, 4.34, 14.78], [-7.52, -4.34, 15.94], [-7.52, -4.34, 18.37], [-7.52, 4.34, 19.53], [-7.52, -4.34, 22.79], [-7.52, 4.35, 23.97], [-7.53, 4.33, 26.47], [-7.6, -4.25, 27.61], [-1.88, 5.43, 6.75], [-7.52, -2.17, 7.91], [-7.51, -2.17, 10.36], [-1.88, 5.42, 11.52], [-7.52, -2.17, 14.78], [-1.88, 5.42, 15.94], [-1.88, 5.42, 18.37], [-7.52, -2.17, 19.53], [-1.88, 5.42, 22.79], [-7.51, -2.16, 23.96], [-7.52, -2.1, 26.44], [-1.92, 5.46, 27.55], [-1.88, -1.08, 6.75], [-1.88, 7.6, 7.91], [-1.88, 7.59, 10.36], [-1.88, -1.08, 11.52], [-1.88, 7.59, 14.78], [-1.88, -1.08, 15.94], [-1.88, -1.08, 18.37], [-1.88, 7.59, 19.53], [-1.88, -1.08, 22.79], [-1.88, 7.59, 23.91], [-1.86, 7.59, 26.32], [-1.82, -1.03, 27.48], [-5.81, 3.62, 41.25], [-7.0, 0.29, 40.65], [-7.58, 2.73, 39.88], [-5.14, 1.94, 39.53], [-5.63, 4.4, 38.7], [-7.05, 0.3, 37.94], [-7.51, 2.76, 37.37], [-5.16, 1.94, 36.7], [-5.63, 4.38, 35.98], [-7.04, 0.32, 35.35], [-7.5, 2.76, 34.62], [-5.15, 1.94, 33.89], [-5.63, 4.38, 33.34], [-7.04, 0.34, 32.66], [-3.75, 5.97, 31.86], [-5.18, 1.94, 31.29], [-5.57, 4.42, 30.53], [-7.28, -0.38, 30.19], [-4.87, -1.26, 41.25], [-6.06, -4.6, 40.65], [-6.64, -2.15, 39.88], [-4.2, -2.94, 39.53], [-4.69, -0.48, 38.7], [-6.11, -4.58, 37.94], [-6.57, -2.12, 37.37], [-4.22, -2.94, 36.7], [-4.69, -0.5, 35.98], [-6.1, -4.57, 35.35], [-6.57, -2.12, 34.61], [-4.21, -2.93, 33.96], [-4.7, -0.5, 33.32], [-6.1, -4.56, 32.65], [-2.85, 1.15, 31.68], [-4.36, -2.97, 31.49], [-4.72, -0.56, 30.55], [-8.16, 4.28, 30.19], [-2.06, 6.87, 41.25], [-3.24, 3.54, 40.65], [-3.82, 5.98, 39.88], [-1.38, 5.19, 39.53], [-1.87, 7.65, 38.7], [-3.29, 3.56, 37.94], [-3.75, 6.01, 37.37], [-1.4, 5.2, 36.7], [-1.87, 7.64, 35.98], [-3.28, 3.57, 35.35], [-3.75, 6.01, 34.63], [-1.4, 5.19, 33.96], [-1.88, 7.62, 33.36], [-3.28, 3.56, 32.7], [-7.44, 2.74, 31.87], [-1.53, 5.12, 31.45], [-1.86, 7.6, 30.66], [-3.27, 3.32, 30.15], [-1.12, 1.99, 41.25], [-2.31, -1.34, 40.65], [-2.88, 1.1, 39.88], [-0.44, 0.31, 39.53], [-0.93, 2.77, 38.7], [-2.35, -1.33, 37.94], [-2.81, 1.13, 37.37], [-0.46, 0.32, 36.7], [-0.93, 2.76, 35.98], [-2.34, -1.31, 35.35], [-2.81, 1.13, 34.59], [-0.45, 0.32, 33.96], [-0.94, 2.74, 33.34], [-2.34, -1.29, 32.63], [-6.6, -2.13, 31.81], [-0.6, 0.29, 31.46], [-0.86, 2.73, 30.56], [-2.58, -2.2, 30.15]], "relaxed_positions_A": [[-5.64, -1.08, 6.75], [-3.76, -2.17, 7.91], [-3.76, -2.17, 10.36], [-5.64, -1.08, 11.52], [-3.76, -2.17, 14.78], [-5.64, -1.08, 15.94], [-5.64, -1.08, 18.37], [-3.76, -2.17, 19.53], [-5.64, -1.08, 22.79], [-3.75, -2.18, 23.96], [-3.73, -2.21, 26.41], [-5.55, -1.09, 27.62], [-7.52, 2.17, 6.75], [-5.64, 1.09, 7.91], [-5.64, 1.08, 10.36], [-7.52, 2.17, 11.52], [-5.64, 1.08, 14.78], [-7.52, 2.17, 15.94], [-7.52, 2.17, 18.37], [-5.64, 1.08, 19.53], [-7.52, 2.17, 22.79], [-5.64, 1.07, 23.93], [-5.63, 1.04, 26.34], [-7.51, 2.14, 27.49], [-3.76, 2.17, 6.75], [-1.88, 1.09, 7.91], [-1.88, 1.08, 10.36], [-3.76, 2.17, 11.52], [-1.88, 1.08, 14.78], [-3.76, 2.17, 15.94], [-3.76, 2.17, 18.37], [-1.88, 1.08, 19.53], [-3.76, 2.17, 22.79], [-1.87, 1.09, 23.92], [-1.88, 1.11, 26.33], [-3.77, 2.13, 27.48], [-5.64, 5.43, 6.75], [-3.76, 4.34, 7.91], [-3.76, 4.34, 10.36], [-5.64, 5.42, 11.52], [-3.76, 4.34, 14.78], [-5.64, 5.42, 15.94], [-5.64, 5.42, 18.37], [-3.76, 4.34, 19.53], [-5.64, 5.42, 22.79], [-3.76, 4.34, 23.95], [-3.76, 4.33, 26.38], [-5.64, 5.35, 27.62], [-7.52, -4.34, 6.75], [-7.52, 4.34, 7.91], [-7.51, 4.34, 10.36], [-7.52, -4.34, 11.52], [-7.52, 4.34, 14.78], [-7.52, -4.34, 15.94], [-7.52, -4.34, 18.37], [-7.52, 4.34, 19.53], [-7.52, -4.34, 22.79], [-7.53, 4.35, 23.96], [-7.53, 4.34, 26.41], [-7.57, -4.29, 27.61], [-1.88, 5.43, 6.75], [-7.52, -2.17, 7.91], [-7.51, -2.17, 10.36], [-1.88, 5.42, 11.52], [-7.52, -2.17, 14.78], [-1.88, 5.42, 15.94], [-1.88, 5.42, 18.37], [-7.52, -2.17, 19.53], [-1.88, 5.42, 22.79], [-7.5, -2.16, 23.97], [-7.51, -2.12, 26.43], [-1.9, 5.45, 27.55], [-1.88, -1.08, 6.75], [-1.88, 7.6, 7.91], [-1.88, 7.59, 10.36], [-1.88, -1.08, 11.52], [-1.88, 7.59, 14.78], [-1.88, -1.08, 15.94], [-1.88, -1.08, 18.37], [-1.88, 7.59, 19.53], [-1.88, -1.08, 22.79], [-1.88, 7.59, 23.92], [-1.86, 7.58, 26.33], [-1.84, -1.05, 27.49], [-5.87, 3.62, 41.44], [-7.06, 0.29, 40.84], [-7.64, 2.73, 40.07], [-5.2, 1.94, 39.72], [-5.69, 4.4, 38.89], [-7.11, 0.31, 38.13], [-7.57, 2.76, 37.56], [-5.22, 1.95, 36.89], [-5.69, 4.39, 36.17], [-7.1, 0.32, 35.54], [-7.57, 2.76, 34.77], [-5.22, 1.94, 34.09], [-5.68, 4.37, 33.51], [-7.1, 0.31, 32.87], [-3.64, 5.97, 32.11], [-5.25, 1.92, 31.17], [-5.62, 4.44, 30.72], [-7.13, 0.19, 30.3], [-4.93, -1.26, 41.44], [-6.12, -4.59, 40.84], [-6.7, -2.15, 40.07], [-4.26, -2.94, 39.72], [-4.75, -0.48, 38.89], [-6.17, -4.58, 38.13], [-6.63, -2.12, 37.56], [-4.28, -2.93, 36.89], [-4.75, -0.49, 36.17], [-6.16, -4.56, 35.54], [-6.63, -2.11, 34.74], [-4.28, -2.94, 34.13], [-4.75, -0.49, 33.47], [-6.16, -4.58, 32.75], [-2.97, 1.19, 31.84], [-4.46, -2.95, 31.64], [-4.78, -0.55, 30.72], [-8.25, 3.96, 30.27], [-2.12, 6.88, 41.44], [-3.3, 3.54, 40.84], [-3.88, 5.99, 40.07], [-1.44, 5.2, 39.72], [-1.93, 7.66, 38.89], [-3.35, 3.56, 38.13], [-3.81, 6.01, 37.56], [-1.46, 5.2, 36.89], [-1.93, 7.64, 36.17], [-3.34, 3.57, 35.54], [-3.82, 6.01, 34.78], [-1.46, 5.19, 34.09], [-1.94, 7.62, 33.54], [-3.33, 3.57, 32.87], [-7.36, 2.73, 32.1], [-1.48, 5.15, 31.33], [-1.88, 7.66, 30.84], [-3.27, 3.5, 30.28], [-1.18, 1.99, 41.44], [-2.36, -1.34, 40.84], [-2.94, 1.11, 40.07], [-0.5, 0.32, 39.72], [-0.99, 2.78, 38.89], [-2.41, -1.32, 38.13], [-2.87, 1.13, 37.56], [-0.52, 0.32, 36.89], [-0.99, 2.76, 36.17], [-2.4, -1.31, 35.54], [-2.87, 1.14, 34.72], [-0.52, 0.32, 34.12], [-0.98, 2.76, 33.48], [-2.4, -1.32, 32.74], [-6.7, -2.08, 31.88], [-0.71, 0.31, 31.61], [-0.94, 2.72, 30.75], [-2.63, -2.53, 30.27]], "largest_force_eV_per_A": 0.064}, "notes_on_the_results": {"warnings": ["The interface has rearranged, moving an atom of Si in TiSi₂ by 1.3 Å. The work includes that, and another search could end elsewhere."]}, "run_times": ["structure search with the learned potential PET-MAD and D3 (156 atoms): 222 s on 16 vCPUs (AMD EPYC).", "r²SCAN+rVV10 potentials and edges of a bulk crystal in our DFT code (8 atoms): 7 s on 16 vCPUs (Intel Xeon).", "HSE06 band edges of a bulk crystal in our DFT code (8 atoms): 7 s on 16 vCPUs (AMD EPYC).", "r²SCAN+rVV10 relaxation of a slab in our DFT code, 3 runs (72 to 156 atoms): 48 to 598 s each on 16 vCPUs (AMD EPYC).", "r²SCAN+rVV10 single point of a slab in our DFT code, 3 runs (72 to 156 atoms): 27 to 463 s each on 16 vCPUs (AMD EPYC)."]}